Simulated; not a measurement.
{"title": "Diffusion of F through Os, as an interstitial", "series": ["F in elemental metals, between the sites", "Light impurities in Os, between the sites"], "method": "Plane-wave PAW DFT in VASP 6.6.1, in a neutral periodic cell of the ideal crystal, of fixed size, with no spin–orbit coupling. The supercells have no spin, though PBEsol tested the guest's main structures for a moment. The learned potentials PET-OMat-S 1.0 and PET-MAD-S 1.6 proposed structures and shaped the optimiser's steps, and give none of the values. r²SCAN relaxed them with quicker settings: a coarse 3×3×2 k-mesh, a smearing of 0.2 eV, a cutoff of 400 eV, and softer PAW datasets, some with fewer semicore shells. Those also gave the guest's force constants, by central differences with the host held still. Its final energies are single points at 500 eV, with the recommended or harder datasets, on a 5×5×5 mesh in the coarse mesh's density (Harris's energy), extrapolated from a smearing of 0.1 eV to none. For those each structure was given any symmetry that it had within 0.1 Å, and stretched to those datasets' lattice, which was relaxed at 800 eV. r²SCAN+rVV10, PBEsol and RPBE gave single points at those structures on the coarse mesh, stretched to each one's own lattice (for r²SCAN+rVV10 only to first order, by the pressure), and take r²SCAN's correction for the mesh and its force constants. Each relaxed its own gases and elements.", "search": "Between them the potentials found 9 forms and tried 89 paths. r²SCAN's runs on those that could matter numbered 10 for single points, 1 for relaxations and 2 for searches for saddles. Each new saddle that converged was followed down to its ends. Twenty random cases were searched again, harder and from another seed but with the same potentials. They gave no path that was over 0.02 eV (1%) lower. The guest may push out a host atom that stays near, but the crystal has no other defect. In a real film, grain boundaries are often much faster than the lattice.", "definitions": "A migration barrier is the highest saddle of the lowest path found on which the guest can travel without end in those directions, over its lowest form. Directions are on the conventional cell's three axes. The diffusivity is a lone interstitial's, from harmonic transition-state theory for each hop found, summed over the crystal's network of them. It counts only the guest's own vibrations, and leaves out the host's, tunnelling, recrossing, expansion, melting and changes of phase. The theory fails where a barrier is under a few kT, and an error of 0.1 eV is 0.75 decades at 400 °C. The activation energy and D₀ are those of the tangent to ln D against 1/kT. The permeability is the interstitials' steady flux times a film's thickness, with 1 bar of each named gas on one side and no guest on the other. It assumes a dilute solution, surfaces in equilibrium with the gases, and that no compound of the guest forms, so under a reactive gas it's only a coefficient, to be scaled down to the guest's real activity. A relaxation volume is the defect's swelling of the crystal at a fixed shape: the rise in the cell's pressure times its volume, over the bulk modulus for an even scaling of the perfect crystal. A free crystal's can differ much where the crystal is anisotropic or its atoms shift under pressure, and a small one even in sign. The strain energy is roughly what the even swelling would release, and hasn't been taken off.", "known_errors": "We found no sound measurement for this sort of guest and host, so these values are unchecked. In tests, a still finer mesh moved barriers by up to 0.04 eV (3%) in eight cases, harder datasets at 600 eV by up to 0.01 eV (1%) in six, and a self-consistent density by as much in five. The fine mesh's own correction can be 0.2 eV (about 10%), so the path that the coarse one chose may not be quite the lowest. The cell's size wasn't tested. Relaxation volumes come from the coarse mesh, and were up to 12% off for five interstitials, and probably about 20% for copper's vacancy, though one doubtful test gave 50%. A hop that seemed to lie well under the highest had only one single point, which can miss its top.", "host": {"name": "Os", "structure": "hexagonal close-packed", "space_group": "P6_3/mmc (194)", "r²SCAN lattice constants, Å": [2.74, 2.74, 4.322], "r²SCAN bulk modulus, under a uniform stretch with no relaxation, GPa": 436, "supercell": "96 sites, about 11 Å or more from their images"}, "traps": "In r²SCAN, a vacancy binds this guest by 5.31 eV. With vacancies in equilibrium, r²SCAN has only about 10^-16 of the guests as interstitials at 400 °C. So a measured diffusivity would be that much lower, unless the guest moves faster with vacancies, which wasn't calculated. Such traps lower the effective diffusivity, but not the steady permeation by interstitials.", "values": {"migration barrier along [0 0 1], eV": {"static": {"r²SCAN": 1.14, "r²SCAN+rVV10": 1.14, "PBEsol": 1.02, "RPBE": 0.97}, "with zero-point energies": {"r²SCAN": 1.08, "r²SCAN+rVV10": 1.08, "PBEsol": 0.96, "RPBE": 0.9}}, "migration barrier in all three dimensions, eV": {"static": {"r²SCAN": 1.46, "r²SCAN+rVV10": 1.46, "PBEsol": 1.28, "RPBE": 1.22}, "with zero-point energies": {"r²SCAN": 1.43, "r²SCAN+rVV10": 1.43, "PBEsol": 1.25, "RPBE": 1.19}}, "agreement": "r²SCAN, r²SCAN+rVV10, PBEsol and RPBE put the lowest static barrier from 0.97 to 1.14 eV, a spread of 15% of r²SCAN's value.", "diffusivity in the fastest direction": {"direction, in r²SCAN at 400 °C": "along [0 0 1]", "log₁₀ D, with D in m²/s": {"100 °C": {"r²SCAN": -21.2, "r²SCAN+rVV10": -21.2, "PBEsol": -19.6, "RPBE": -18.8}, "400 °C": {"r²SCAN": -14.5, "r²SCAN+rVV10": -14.5, "PBEsol": -13.6, "RPBE": -13.2}, "800 °C": {"r²SCAN": -11.3, "r²SCAN+rVV10": -11.3, "PBEsol": -10.8, "RPBE": -10.5}}, "activation energy at 400 °C, eV": {"r²SCAN": 1.12, "r²SCAN+rVV10": 1.12, "PBEsol": 1.01, "RPBE": 0.95}, "log₁₀ D₀ at 400 °C, with D₀ in m²/s": {"r²SCAN": -6.0, "r²SCAN+rVV10": -6.0, "PBEsol": -6.0, "RPBE": -6.0}}, "diffusivity in the slowest direction": {"direction, in r²SCAN at 400 °C": "within the (0 0 1) plane", "log₁₀ D, with D in m²/s": {"100 °C": {"r²SCAN": -25.9, "r²SCAN+rVV10": -26.0, "PBEsol": -23.5, "RPBE": -22.7}, "400 °C": {"r²SCAN": -17.2, "r²SCAN+rVV10": -17.2, "PBEsol": -15.9, "RPBE": -15.4}, "800 °C": {"r²SCAN": -13.1, "r²SCAN+rVV10": -13.2, "PBEsol": -12.3, "RPBE": -12.0}}, "activation energy at 400 °C, eV": {"r²SCAN": 1.45, "r²SCAN+rVV10": 1.46, "PBEsol": 1.28, "RPBE": 1.21}, "log₁₀ D₀ at 400 °C, with D₀ in m²/s": {"r²SCAN": -6.3, "r²SCAN+rVV10": -6.3, "PBEsol": -6.3, "RPBE": -6.3}}, "log₁₀ of the permeability in the fastest direction, in atoms m⁻¹ s⁻¹": {"under F₂": {"100 °C": {"r²SCAN": -64.0, "r²SCAN+rVV10": -64.0, "PBEsol": -67.3, "RPBE": -68.2}, "400 °C": {"r²SCAN": -27.4, "r²SCAN+rVV10": -27.3, "PBEsol": -29.2, "RPBE": -29.7}, "800 °C": {"r²SCAN": -10.3, "r²SCAN+rVV10": -10.3, "PBEsol": -11.5, "RPBE": -11.8}}, "under HF and H₂": {"100 °C": {"r²SCAN": -101.4, "r²SCAN+rVV10": -101.3, "PBEsol": -104.4, "RPBE": -103.9}, "400 °C": {"r²SCAN": -48.3, "r²SCAN+rVV10": -48.2, "PBEsol": -49.9, "RPBE": -49.7}, "800 °C": {"r²SCAN": -23.5, "r²SCAN+rVV10": -23.5, "PBEsol": -24.6, "RPBE": -24.4}}}}, "the lowest form, in r²SCAN": {"form": "The guest lies 1.5 Å from the nearest site, which is one of Os.", "guest's nearest atoms' distances, Å": {"Os": [1.94, 2.0, 2.0, 2.0]}, "guest's Bader charge, e": -0.67, "guest's Bader volume, Å³": 6.4, "quanta of the guest's vibrations, meV": [64, 64, 84], "relaxation volume, Å³": 13.2, "strain energy of the fixed cell, eV": 0.18, "atoms around the guest (x y z from it, Å)": "Os 0.00 0.00 -1.94; Os 1.59 -0.92 0.80; Os -1.59 -0.92 0.80; Os 0.00 1.84 0.80; Os 0.00 0.00 2.82; Os 2.73 -0.01 -1.52; Os -2.73 -0.01 -1.52; Os -1.36 2.37 -1.52; Os 1.36 2.37 -1.52; Os 1.37 -2.36 -1.52; Os -1.37 -2.36 -1.52; Os 2.72 1.57 0.66; Os -2.72 1.57 0.66; Os 0.00 -3.14 0.66"}, "the highest saddle for travel along [0 0 1], in r²SCAN": {"on a hop in which": "the guest moves 0.85 Å", "form": "The guest lies 1.92 Å from the nearest site, which is one of Os.", "guest's nearest atoms' distances, Å": {"Os": [2.15, 2.15, 2.15, 2.15, 2.15, 2.15]}, "guest's Bader charge, e": -0.77, "guest's Bader volume, Å³": 6.5, "quanta of the guest's vibrations across the path, meV": [43, 43], "relaxation volume, Å³": 12.6, "strain energy of the fixed cell, eV": 0.16, "atoms around the guest (x y z from it, Å)": "Os 1.54 -0.89 -1.22; Os -1.54 -0.89 -1.22; Os 0.00 1.77 -1.22; Os 0.00 -1.77 1.22; Os 1.54 0.89 1.22; Os -1.54 0.89 1.22; Os 2.73 1.58 -1.09; Os -2.73 1.58 -1.09; Os 0.00 -3.16 -1.09; Os 2.73 -1.58 1.09; Os -2.73 -1.58 1.09; Os 0.00 3.16 1.09"}, "the highest saddle for travel in all three dimensions, in r²SCAN": {"on a hop in which": "the guest moves 1.58 Å", "form": "The guest lies 1.58 Å from the nearest site, which is one of Os.", "guest's nearest atoms' distances, Å": {"Os": [1.93, 1.93, 1.98, 2.51]}, "guest's Bader charge, e": -0.71, "guest's Bader volume, Å³": 6.3, "quanta of the guest's vibrations across the path, meV": [76, 84], "relaxation volume, Å³": 13.5, "strain energy of the fixed cell, eV": 0.18, "atoms around the guest (x y z from it, Å)": "Os -0.77 -1.48 0.98; Os 0.90 1.40 0.98; Os 0.86 -0.50 -1.71; Os -2.06 1.19 0.80; Os -2.03 -0.46 -1.44; Os -0.62 1.99 -1.44; Os 2.18 -1.26 0.81; Os 0.75 -0.43 2.92; Os 2.11 1.92 -1.39; Os -0.61 -2.79 -1.39"}, "path": {"about": "These hops can be repeated without end, with any steps between forms that differ by under 0.35 Å, which are taken to have no barrier and aren't listed. Energies here are r²SCAN's with the quicker settings, which can be 0.1 eV or more off, over form A, which is the lowest. A form with no energy wasn't fully relaxed in DFT, and its shape may be a learned potential's. A is in none of these hops, so the barrier includes their forms' height over it, and reaching them from A may cost more.", "forms": {"A": {"energy, eV": 0.0, "form": "The guest lies 1.5 Å from the nearest site, which is one of Os.", "guest's nearest atoms' distances, Å": {"Os": [1.94, 2.0, 2.0, 2.0]}}, "B": {"energy, eV": null, "form": "The guest lies 1.71 Å from the nearest site, which is one of Os.", "guest's nearest atoms' distances, Å": {"Os": [2.0, 2.0, 2.0, 2.33, 2.33, 2.33]}}, "C": {"energy, eV": null, "form": "The guest lies 1.63 Å from the nearest site, which is one of Os.", "guest's nearest atoms' distances, Å": {"Os": [1.94, 1.94, 1.94, 2.47, 2.47, 2.47]}}}, "hops": [{"from": "B", "to": "B", "in which": "the guest moves 0.85 Å", "top, eV": 1.16}, {"from": "C", "to": "C", "top, eV": null, "note": "No saddle was shown to join these forms. The path is a learned potential's or a straight one, which DFT checked only by single points."}]}, "run_times": ["a perfect crystal, relaxed in r²SCAN in VASP, 3 runs (2 atoms): 108 to 177 s each on 32 vCPUs (AMD EPYC).", "a perfect crystal, relaxed in PBEsol in VASP, 2 runs (2 atoms): 69 to 79 s each on 32 vCPUs (AMD EPYC).", "a perfect crystal, relaxed in RPBE in VASP, 2 runs (2 atoms): 114 to 118 s each on 32 vCPUs (AMD EPYC).", "a perfect crystal, relaxed in r²SCAN+rVV10 in VASP, 2 runs (2 atoms): 134 s each on 32 vCPUs (AMD EPYC, Intel Xeon).", "a reference gas, relaxed in r²SCAN in VASP, with its vibrations, 3 runs (2 atoms): 197 to 355 s each on 16 vCPUs (AMD EPYC, Intel Xeon).", "a reference gas, relaxed in PBEsol in VASP, with its vibrations, 3 runs (2 atoms): 142 to 195 s each on 16 vCPUs (AMD EPYC, Intel Xeon).", "a reference gas, relaxed in RPBE in VASP, with its vibrations, 3 runs (2 atoms): 90 to 153 s each on 16 vCPUs (AMD EPYC).", "a reference gas, relaxed in r²SCAN+rVV10 in VASP, with its vibrations, 3 runs (2 atoms): 550 to 829 s each on 16 vCPUs (AMD EPYC).", "single points in r²SCAN and r²SCAN+rVV10 in VASP, with Bader charges by critic2, and r²SCAN's levels on the fine mesh, 4 runs (96 to 97 atoms): 2,436 to 6,937 s each on 32 vCPUs (AMD EPYC).", "a PBEsol single point in VASP, on the coarse mesh, 4 runs (96 to 97 atoms): 888 to 1,527 s each on 16 vCPUs (AMD EPYC, Intel Xeon).", "a RPBE single point in VASP, on the coarse mesh, 4 runs (96 to 97 atoms): 1,015 to 1,736 s each on 16 vCPUs (AMD EPYC, Intel Xeon).", "a search for forms and paths with the learned potential PET-OMat-S 1.0, which only proposes structures (97 atoms): 711 s on 8 vCPUs (AMD EPYC).", "a search for forms and paths with the learned potential PET-MAD-S 1.6, which only proposes structures (97 atoms): 806 s on 8 vCPUs (AMD EPYC).", "the choice of the next runs, with any further paths from the learned potential PET-OMat-S 1.0, 3 runs: 2 to 3 s each on 4 vCPUs (AMD EPYC, Intel Xeon).", "a r²SCAN single point in VASP, to screen a proposed structure, 10 runs (97 atoms): 958 to 2,239 s each on 16 vCPUs (AMD EPYC, Intel Xeon).", "a r²SCAN relaxation in VASP, with the guest's force constants (97 atoms): 5,265 s on 32 vCPUs (AMD EPYC).", "a r²SCAN search for a saddle in VASP, with the guest's force constants and a descent to its ends, 2 runs (97 atoms): 8,403 to 9,267 s each on 32 vCPUs (Intel Xeon).", "PBEsol single points in VASP, with and without spin, 2 runs (97 atoms): 2,201 to 3,381 s each on 16 vCPUs (AMD EPYC, Intel Xeon)."]}